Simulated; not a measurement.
{"series": "Vacancies, alone or with a guest, diffusing along the Σ5 (210) twin boundary of CoSi (B20)", "what_changes": "the moving element", "about": "These values are gathered from the members' own records, and the series may have further members that aren't given here. A pair of members is compared in the methods that have both. The methods disagree on it if two put it in opposite orders, each by more than any stated margin, and it's otherwise too close to tell if one is within that margin. Signs are counted likewise. A percentage is null where the mean size is within the margin. Agreement between methods doesn't show that they're right.", "quantities": [{"quantity": "migration barrier in the easiest direction, in eV", "methods_and_checks": ["Each migration barrier counts from the lowest state in its own cell, so a boundary that binds the mover can have a higher one than the crystal and still carry more. A migration barrier leaves out the cost of forming the defect. Antisites weren't sought beside a guest, while one of the host's own defects stands for any small group that was found with that atom less or more. Too few measurements could be compared to pass or fail our migration barriers in conducting compounds. The mean error of r²SCAN was 1.56 eV for 3 loosely measured activation energies of guests in films of TiN (205% of their size, with all of ours too high). Such measurements disagree widely, and a film may have open gaps between its grains."], "members": [{"member": "the Si vacancy"}, {"member": "S in place of Co, with one Co vacancy"}, {"member": "S in place of Si, with one Si vacancy"}, {"member": "Cl in place of Co, with one Co vacancy"}, {"member": "Cl in place of Si, with one Si vacancy"}, {"member": "the Co vacancy"}]}, {"quantity": "segregation energy of the lowest state, in eV (negative where it's bound)", "methods_and_checks": [{"for": ["the Si vacancy", "S in place of Si, with one Si vacancy", "Cl in place of Si, with one Si vacancy", "the Co vacancy"], "about": "Each migration barrier counts from the lowest state in its own cell, so a boundary that binds the mover can have a higher one than the crystal and still carry more. A migration barrier leaves out the cost of forming the defect. Antisites weren't sought beside a guest, while one of the host's own defects stands for any small group that was found with that atom less or more. Too few measurements could be compared to pass or fail our migration barriers in conducting compounds. The mean error of r²SCAN was 1.56 eV for 3 loosely measured activation energies of guests in films of TiN (205% of their size, with all of ours too high). Such measurements disagree widely, and a film may have open gaps between its grains. "}, {"for": ["S in place of Co, with one Co vacancy", "Cl in place of Co, with one Co vacancy"], "about": "Each migration barrier counts from the lowest state in its own cell, so a boundary that binds the mover can have a higher one than the crystal and still carry more. A migration barrier leaves out the cost of forming the defect. Antisites weren't sought beside a guest, while one of the host's own defects stands for any small group that was found with that atom less or more. Too few measurements could be compared to pass or fail our migration barriers in conducting compounds. The mean error of r²SCAN was 1.56 eV for 3 loosely measured activation energies of guests in films of TiN (205% of their size, with all of ours too high). Such measurements disagree widely, and a film may have open gaps between its grains. The perfect crystal's energy, from which a segregation energy counts, is corrected to a cell of 432 sites, by r²SCAN's change there, in every method. "}], "members": [{"member": "the Si vacancy"}, {"member": "S in place of Co, with one Co vacancy"}, {"member": "S in place of Si, with one Si vacancy"}, {"member": "Cl in place of Co, with one Co vacancy"}, {"member": "Cl in place of Si, with one Si vacancy"}, {"member": "the Co vacancy"}]}, {"quantity": "migration barrier in the easiest direction less the perfect crystal's, in eV", "methods_and_checks": ["Each migration barrier counts from the lowest state in its own cell, so a boundary that binds the mover can have a higher one than the crystal and still carry more. A migration barrier leaves out the cost of forming the defect. Antisites weren't sought beside a guest, while one of the host's own defects stands for any small group that was found with that atom less or more. Too few measurements could be compared to pass or fail our migration barriers in conducting compounds. The mean error of r²SCAN was 1.56 eV for 3 loosely measured activation energies of guests in films of TiN (205% of their size, with all of ours too high). Such measurements disagree widely, and a film may have open gaps between its grains."], "members": [{"member": "the Si vacancy"}, {"member": "S in place of Co, with one Co vacancy"}, {"member": "S in place of Si, with one Si vacancy"}, {"member": "Cl in place of Co, with one Co vacancy"}, {"member": "Cl in place of Si, with one Si vacancy"}, {"member": "the Co vacancy"}]}, {"quantity": "activation energy of that mover's dilute flux in the easiest direction less the perfect crystal's, in eV (with the segregation energy counted)", "methods_and_checks": [{"for": ["the Si vacancy", "S in place of Si, with one Si vacancy", "Cl in place of Si, with one Si vacancy", "the Co vacancy"], "about": "Each migration barrier counts from the lowest state in its own cell, so a boundary that binds the mover can have a higher one than the crystal and still carry more. A migration barrier leaves out the cost of forming the defect. Antisites weren't sought beside a guest, while one of the host's own defects stands for any small group that was found with that atom less or more. Too few measurements could be compared to pass or fail our migration barriers in conducting compounds. The mean error of r²SCAN was 1.56 eV for 3 loosely measured activation energies of guests in films of TiN (205% of their size, with all of ours too high). Such measurements disagree widely, and a film may have open gaps between its grains. "}, {"for": ["S in place of Co, with one Co vacancy", "Cl in place of Co, with one Co vacancy"], "about": "Each migration barrier counts from the lowest state in its own cell, so a boundary that binds the mover can have a higher one than the crystal and still carry more. A migration barrier leaves out the cost of forming the defect. Antisites weren't sought beside a guest, while one of the host's own defects stands for any small group that was found with that atom less or more. Too few measurements could be compared to pass or fail our migration barriers in conducting compounds. The mean error of r²SCAN was 1.56 eV for 3 loosely measured activation energies of guests in films of TiN (205% of their size, with all of ours too high). Such measurements disagree widely, and a film may have open gaps between its grains. The perfect crystal's energy, from which a segregation energy counts, is corrected to a cell of 432 sites, by r²SCAN's change there, in every method. "}], "members": [{"member": "the Si vacancy"}, {"member": "S in place of Co, with one Co vacancy"}, {"member": "S in place of Si, with one Si vacancy"}, {"member": "Cl in place of Co, with one Co vacancy"}, {"member": "Cl in place of Si, with one Si vacancy"}, {"member": "the Co vacancy"}]}]}